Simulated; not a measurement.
{"formula": "Sr6GeO8", "space_group": "Fm-3m", "property": "dielectric response", "method": {"name": "r²SCAN perturbation theory, at 0 K", "program": "dft", "known_error": "In our tests against measurements, in r²SCAN, electronic permittivities of main-group and closed-shell compounds were typically 4% too high (65 crystals), and static ones under 20 were 4% off (85, mostly measured at room temperature)."}, "notes": ["The indices and the reflectance, at normal incidence, hold well below the gap and above the vibrations, and the polarisability is by Clausius and Mossotti's relation.", "Tensors have x along a and y in the plane of a and b, and a Born tensor is that of the atom at its site's listed position, with a row for each direction of the field. An element's sites are numbered in the structure's order.", "The listed frequencies are harmonic, at Γ and transverse, with each degenerate set given once. Stability away from Γ wasn't calculated.", "The remaining notes are on the crystal's structure and ground state.", "The gap in r²SCAN is typically 20 to 30% too narrow, by our tests."], "structure": {"cell": {"a": 10.017}, "sites": [["Sr", "24d", 0, 0.25, 0.25], ["Ge", "4a", 0, 0, 0], ["O", "8c", 0.25, 0.25, 0.25], ["O", "24e", 0.1994, 0, 0]], "relaxed_in": "r²SCAN", "starting_structure": "a guess, made by putting other elements into a structure that a learned potential had relaxed, and scaling its cell"}, "values": {"static_permittivity": 14.2, "electronic_permittivity": 3.42, "ionic_permittivity": 10.8, "refractive_index": 1.85, "principal_refractive_indices": [1.851, 1.851, 1.851], "birefringence": 0.0, "reflectance_below_the_gap": 0.089, "electronic_polarisability_Å3_per_formula_unit": 26.8, "static_permittivity_tensor": [[14.2, 0, 0], [0, 14.2, 0], [0, 0, 14.2]], "electronic_permittivity_tensor": [[3.42, 0, 0], [0, 3.42, 0], [0, 0, 3.42]], "born_charges_e": [{"site": "Sr", "mean": 2.41, "tensor": [[2.53, 0, 0], [0, 2.35, 0.73], [0, 0.73, 2.35]]}, {"site": "Ge", "mean": 3.82}, {"site": "O1", "mean": -2.39}, {"site": "O2", "mean": -2.25, "tensor": [[-2.48, 0, 0], [0, -2.14, 0], [0, 0, -2.14]]}], "infrared_active_frequencies_cm-1": [143, 174, 208, 294, 301, 423], "permittivity_that_each_adds": [0.03, 2.15, 4.43, 3.36, 0.66, 0.15], "other_optical_frequencies_cm-1": [73, 111, 136, 249, 257, 292, 315, 356, 483, 494], "highest_polar_longitudinal_frequency_cm-1": 516}, "ground_state": {"method": "r²SCAN", "program": "dft", "energy_above_hull_meV_per_atom": 143, "magnetic_order": "none"}, "notes_on_the_results": {"notes": ["Of the 10.8 that the ions add to the mean permittivity, 4.43 comes from the vibration at 208 cm⁻¹ (kinetic energy 64% Sr and 30% O), 3.36 from that at 294 cm⁻¹ (45% O, 38% Ge and 17% Sr) and 2.15 from that at 174 cm⁻¹ (80% Sr and 19% O). The polar vibrations' mean frequency, weighted by what each adds and taken over inverse squares, is 221 cm⁻¹.", "The lowest optical vibration's kinetic energy is 100% Sr, and the highest one's 100% O.", "The structure's symmetry forbids piezoelectricity."]}, "run_times": {"this_property": ["r²SCAN DFPT Γ-point phonons, permittivity and Born charges with their ground state (15 atoms, 4×4×4 k-mesh, further k-points of its own for the field's response): 32 s on 16 vCPUs (AMD EPYC)."]}}